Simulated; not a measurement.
{"formula": "BaAg2S2", "space_group": "I4_1/amd", "property": "Bader charges", "method": {"name": "r²SCAN+rVV10, with Bader's analysis of the density", "program": "our DFT code", "known_error": "In our tests on over 100 crystals, our DFT code's and VASP's mean charges of an element differed by 0.01 e in the median, and by about 0.3 e at most, in perchlorates, where our DFT code's match a calculation with all the electrons."}, "notes": ["A Bader charge is not an oxidation state: in a salt it's usually smaller, and in an alloy it also counts how the atoms share the space.", "Our own script averages the atoms' charges, and gives any maximum of the density on a bond between two like atoms of a non-metal or metalloid to those atoms.", "The remaining notes are on the crystal's structure and ground state.", "r²SCAN+rVV10 puts Cu's and Ag's filled d levels too high, so such a compound's gap is typically 0.6 to 1.1 eV too narrow, and can close."], "caution": "The crystal's structure or ground state is in some doubt; see the notes after the results.", "structure": {"origin_choice": 2, "cell": {"a": 6.336, "c": 13.011}, "sites": [["Ag", "8c", 0, 0, 0], ["Ba", "4b", 0, 0.25, 0.375], ["S", "8e", 0, 0.25, 0.1359]], "relaxed_in": "r²SCAN+rVV10", "starting_structure": "a guess, made by putting other elements into another crystal's structure, and relaxing or resizing it with learned potentials"}, "values": {"mean_charges_e": {"Ag": 0.28, "Ba": 1.49, "S": -1.02}, "mean_basin_volumes_Å3": {"Ag": 24.6, "Ba": 26.0, "S": 27.7}}, "ground_state": {"method": "r²SCAN+rVV10", "program": "our DFT code", "energy_above_hull_meV_per_atom": 15, "magnetic_order": "none"}, "notes_on_the_results": {"notes": ["The remaining notes are on the crystal's structure and ground state.", "The crystal lies 15 meV per atom above another structure of this formula, one from our own calculations in space group R-3."]}, "run_times": {"this_property": ["Our DFT code, r²SCAN+rVV10 single point with Bader charges (10 atoms, 147 k-points): 17 s on 4 vCPUs (AMD EPYC)."]}}